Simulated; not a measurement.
{"series": "Solutes at the B step (close-packed, with a triangular microfacet) on Ni(111)", "what_changes": "the guest", "about": "These values are gathered from the members' own records, and the series may have further members that aren't given here. A pair of members is compared in the methods that have both. The methods disagree on it if two put it in opposite orders, each by more than any stated margin, and it's otherwise too close to tell if one is within that margin. Signs are counted likewise. A percentage is null where the mean size is within the margin. Agreement between methods doesn't show that they're right.", "quantities": [{"quantity": "the binding to the step, in eV", "methods_and_checks": ["Single points in VASP on PBEsol's structures, each stretched to the method's own bulk lattice, at 0 K and with no reconstruction. The method missed our check of whether guests gather at steps: r²SCAN+rVV10 matched 27 of 29 observations on our usual k-mesh, but so does always guessing steps. The cell's size is the largest numerical error that we found. In PBEsol tests of guests on Cu, Mo and Ru, terraces about 1.5 times as wide moved the binding by 0.01 to 0.12 eV, which is 5 to 40% of those over 0.1 eV."], "members": [{"member": "Ag", "r²SCAN+rVV10": 0.41, "PBEsol": 0.38, "RPBE": 0.38}, {"member": "Au", "r²SCAN+rVV10": 0.25, "PBEsol": 0.21, "RPBE": 0.24}, {"member": "Cd", "r²SCAN+rVV10": 0.4, "PBEsol": 0.37, "RPBE": 0.33}], "agreement": {"margin": 0.05, "all methods": {"on_each_member's_sign": {"agree": 3, "disagree": 0}, "on_each_pair's_order": {"agree": 2, "disagree": 0, "too_close_to_tell": 1}}, "PBEsol against r²SCAN+rVV10": {"on_each_member's_sign": {"agree": 3, "disagree": 0}, "on_each_pair's_order": {"agree": 2, "disagree": 0, "too_close_to_tell": 1}, "mean_difference": -0.0333, "mean_absolute_difference_as_percent_of_the_mean_size": 9.4, "mean_absolute_difference_in_changes_between_members_as_percent_of_their_mean_size": 6.3}, "RPBE against r²SCAN+rVV10": {"on_each_member's_sign": {"agree": 3, "disagree": 0}, "on_each_pair's_order": {"agree": 2, "disagree": 0, "too_close_to_tell": 1}, "mean_difference": -0.0367, "mean_absolute_difference_as_percent_of_the_mean_size": 10.4, "mean_absolute_difference_in_changes_between_members_as_percent_of_their_mean_size": 37.5}}}, {"quantity": "the energy in the edge, relative to that in the terrace, in eV", "methods_and_checks": ["Single points in VASP on PBEsol's structures, each stretched to the method's own bulk lattice, at 0 K and with no reconstruction. The method missed our check of whether guests gather at steps: r²SCAN+rVV10 matched 27 of 29 observations on our usual k-mesh, but so does always guessing steps. The cell's size is the largest numerical error that we found. In PBEsol tests of guests on Cu, Mo and Ru, terraces about 1.5 times as wide moved the binding by 0.01 to 0.12 eV, which is 5 to 40% of those over 0.1 eV."], "members": [{"member": "Ag", "r²SCAN+rVV10": -0.41, "PBEsol": -0.38, "RPBE": -0.39}, {"member": "Au", "r²SCAN+rVV10": -0.25, "PBEsol": -0.21, "RPBE": -0.24}, {"member": "Cd", "r²SCAN+rVV10": -0.4, "PBEsol": -0.37, "RPBE": -0.33}], "agreement": {"margin": 0.05, "all methods": {"on_each_member's_sign": {"agree": 3, "disagree": 0}, "on_each_pair's_order": {"agree": 2, "disagree": 0, "too_close_to_tell": 1}}, "PBEsol against r²SCAN+rVV10": {"on_each_member's_sign": {"agree": 3, "disagree": 0}, "on_each_pair's_order": {"agree": 2, "disagree": 0, "too_close_to_tell": 1}, "mean_difference": 0.0333, "mean_absolute_difference_as_percent_of_the_mean_size": 9.4, "mean_absolute_difference_in_changes_between_members_as_percent_of_their_mean_size": 6.3}, "RPBE against r²SCAN+rVV10": {"on_each_member's_sign": {"agree": 3, "disagree": 0}, "on_each_pair's_order": {"agree": 2, "disagree": 0, "too_close_to_tell": 1}, "mean_difference": 0.0333, "mean_absolute_difference_as_percent_of_the_mean_size": 9.4, "mean_absolute_difference_in_changes_between_members_as_percent_of_their_mean_size": 37.5}}}, {"quantity": "the energy in the foot, relative to that in the terrace, in eV", "methods_and_checks": ["Single points in VASP on PBEsol's structures, each stretched to the method's own bulk lattice, at 0 K and with no reconstruction. The method missed our check of whether guests gather at steps: r²SCAN+rVV10 matched 27 of 29 observations on our usual k-mesh, but so does always guessing steps. The cell's size is the largest numerical error that we found. In PBEsol tests of guests on Cu, Mo and Ru, terraces about 1.5 times as wide moved the binding by 0.01 to 0.12 eV, which is 5 to 40% of those over 0.1 eV."], "members": [{"member": "Ag", "r²SCAN+rVV10": 0.7, "PBEsol": 0.7, "RPBE": 0.68}, {"member": "Au", "r²SCAN+rVV10": 0.6, "PBEsol": 0.59, "RPBE": 0.56}, {"member": "Cd", "r²SCAN+rVV10": 1.06, "PBEsol": 1.08, "RPBE": 0.99}], "agreement": {"margin": 0.05, "all methods": {"on_each_member's_sign": {"agree": 3, "disagree": 0}, "on_each_pair's_order": {"agree": 3, "disagree": 0}}, "PBEsol against r²SCAN+rVV10": {"on_each_member's_sign": {"agree": 3, "disagree": 0}, "on_each_pair's_order": {"agree": 3, "disagree": 0}, "mean_difference": 0.00333, "mean_absolute_difference_as_percent_of_the_mean_size": 1.3, "mean_absolute_difference_in_changes_between_members_as_percent_of_their_mean_size": 6.5}, "RPBE against r²SCAN+rVV10": {"on_each_member's_sign": {"agree": 3, "disagree": 0}, "on_each_pair's_order": {"agree": 3, "disagree": 0}, "mean_difference": -0.0433, "mean_absolute_difference_as_percent_of_the_mean_size": 5.5, "mean_absolute_difference_in_changes_between_members_as_percent_of_their_mean_size": 10.9}}}, {"quantity": "the energy added against the step, relative to that in the terrace, in eV", "methods_and_checks": ["Single points in VASP on PBEsol's structures, each stretched to the method's own bulk lattice, at 0 K and with no reconstruction. The method missed our check of whether guests gather at steps: r²SCAN+rVV10 matched 27 of 29 observations on our usual k-mesh, but so does always guessing steps. The cell's size is the largest numerical error that we found. In PBEsol tests of guests on Cu, Mo and Ru, terraces about 1.5 times as wide moved the binding by 0.01 to 0.12 eV, which is 5 to 40% of those over 0.1 eV."], "members": [{"member": "Ag", "r²SCAN+rVV10": -0.33, "PBEsol": -0.28, "RPBE": -0.37}, {"member": "Au", "r²SCAN+rVV10": -0.01, "PBEsol": 0.07, "RPBE": -0.08}, {"member": "Cd", "r²SCAN+rVV10": -0.3, "PBEsol": -0.28, "RPBE": -0.3}], "agreement": {"margin": 0.05, "all methods": {"on_each_member's_sign": {"agree": 2, "disagree": 1}, "on_each_pair's_order": {"agree": 2, "disagree": 0, "too_close_to_tell": 1}}, "PBEsol against r²SCAN+rVV10": {"on_each_member's_sign": {"agree": 2, "disagree": 0, "too_close_to_tell": 1}, "on_each_pair's_order": {"agree": 2, "disagree": 0, "too_close_to_tell": 1}, "mean_difference": 0.05, "mean_absolute_difference_as_percent_of_the_mean_size": 23.4, "mean_absolute_difference_in_changes_between_members_as_percent_of_their_mean_size": 18.8}, "RPBE against r²SCAN+rVV10": {"on_each_member's_sign": {"agree": 2, "disagree": 0, "too_close_to_tell": 1}, "on_each_pair's_order": {"agree": 2, "disagree": 0, "too_close_to_tell": 1}, "mean_difference": -0.0367, "mean_absolute_difference_as_percent_of_the_mean_size": 17.2, "mean_absolute_difference_in_changes_between_members_as_percent_of_their_mean_size": 21.9}}}, {"quantity": "the energy added on the terrace, relative to that in the terrace, in eV", "methods_and_checks": ["Single points in VASP on PBEsol's structures, each stretched to the method's own bulk lattice, at 0 K and with no reconstruction. The method missed our check of whether guests gather at steps: r²SCAN+rVV10 matched 27 of 29 observations on our usual k-mesh, but so does always guessing steps. The cell's size is the largest numerical error that we found. In PBEsol tests of guests on Cu, Mo and Ru, terraces about 1.5 times as wide moved the binding by 0.01 to 0.12 eV, which is 5 to 40% of those over 0.1 eV."], "members": [{"member": "Ag", "r²SCAN+rVV10": 0.15, "PBEsol": 0.28, "RPBE": -0.01}, {"member": "Au", "r²SCAN+rVV10": 0.56, "PBEsol": 0.77, "RPBE": 0.36}, {"member": "Cd", "r²SCAN+rVV10": 0.15, "PBEsol": 0.25, "RPBE": 0.03}], "agreement": {"margin": 0.05, "all methods": {"on_each_member's_sign": {"agree": 1, "disagree": 0, "too_close_to_tell": 2}, "on_each_pair's_order": {"agree": 2, "disagree": 0, "too_close_to_tell": 1}}, "PBEsol against r²SCAN+rVV10": {"on_each_member's_sign": {"agree": 3, "disagree": 0}, "on_each_pair's_order": {"agree": 2, "disagree": 0, "too_close_to_tell": 1}, "mean_difference": 0.147, "mean_absolute_difference_as_percent_of_the_mean_size": 51.2, "mean_absolute_difference_in_changes_between_members_as_percent_of_their_mean_size": 26.8}, "RPBE against r²SCAN+rVV10": {"on_each_member's_sign": {"agree": 1, "disagree": 0, "too_close_to_tell": 2}, "on_each_pair's_order": {"agree": 2, "disagree": 0, "too_close_to_tell": 1}, "mean_difference": -0.16, "mean_absolute_difference_as_percent_of_the_mean_size": 55.8, "mean_absolute_difference_in_changes_between_members_as_percent_of_their_mean_size": 19.5}}}]}